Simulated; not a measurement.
{"series": "Adsorption of AcOH on hydroxylated HfO₂, beyond DFT", "what_changes": "its form and face", "about": "These values are gathered from the members' own records, and the series may have further members that aren't given here. A pair of members is compared in the methods that have both. The methods disagree on it if two put it in opposite orders, each by more than any stated margin, and it's otherwise too close to tell if one is within that margin. Signs are counted likewise. A percentage is null where the mean size is within the margin. Agreement between methods doesn't show that they're right.", "quantities": [{"quantity": "adsorption energy, in eV", "methods_and_checks": ["Plane-wave PAW DFT, with one adsorbate in a periodic slab's cell. A learned potential proposed the poses, r²SCAN+rVV10 relaxed the best, and the other functionals took its lowest structure, which they relaxed again on metals and left as it was elsewhere, so another form may be lower in them. Each value is for the lowest structure found in which the adsorbate stays whole, counted from the clean slab and the free adsorbate, and is negative for binding. A member that reacted in every start, or in effect in its lowest structure, is missing. Reactions weren't searched for and no barrier was calculated, so a member with no remark on a lower product may be only metastable too. Members can also differ in their cell, as each one's coverage shows, and unlike surfaces in their slab's thickness and in how fully they're ended. The methods beyond DFT are single points on r²SCAN+rVV10's structures. The RPA takes the whole slab and PBEsol's orbitals, and rSE adds renormalised single excitations. A CCSD(T)-corrected value is RPA+rSE's on the slab, or failing that r²SCAN+rVV10's, plus CCSD(T)'s difference from it on a capped cluster."], "members": [{"member": "hydroxylated monoclinic HfO₂(-111), with 2.3 terminal OH and 2.3 bridging OH per nm²", "note": "0.8 per nm²; O bonded to the surface's Hf at 2.18 Å, hydrogen-bonded; the search also met a lower product of a reaction, at -2.51 eV in r²SCAN+rVV10; in r²SCAN+rVV10 its class is unchecked against measurements; in RPA+rSE its class is unchecked against measurements", "RPA+rSE": -1.6, "RPA": -1.43, "r²SCAN+rVV10": -1.68, "rev-vdW-DF2": -1.46, "RPBE-D3": -1.28, "HSE06-D3": -1.63, "ωB97M-V": -1.64}, {"member": "hydroxylated monoclinic HfO₂(001), with 7.6 bridging OH per nm²", "note": "0.9 per nm²; O bonded to the surface's Hf at 2.29 Å, hydrogen-bonded; the search also met a lower product of a reaction, at -1.72 eV in r²SCAN+rVV10; in r²SCAN+rVV10 its class is unchecked against measurements; in RPA+rSE its class is unchecked against measurements", "RPA+rSE": -1.33, "RPA": -1.16, "r²SCAN+rVV10": -1.39, "rev-vdW-DF2": -1.2, "RPBE-D3": -1.03, "HSE06-D3": -1.29, "ωB97M-V": -1.33}, {"member": "amorphous HfO₂ with 6.7 OH per nm²", "note": "0.8 per nm²; O bonded to the surface's Hf at 2.34 Å, hydrogen-bonded, reaching below the outermost atoms; in r²SCAN+rVV10 its class is unchecked against measurements; in RPA+rSE its class is unchecked against measurements", "RPA+rSE": -1.29, "RPA": -1.08, "r²SCAN+rVV10": -1.33, "rev-vdW-DF2": -1.14, "RPBE-D3": -1.01, "HSE06-D3": -1.31, "ωB97M-V": -1.32}], "agreement": {"margin": 0.05, "all methods": {"on_each_member's_sign": {"agree": 3, "disagree": 0}, "on_each_pair's_order": {"agree": 2, "disagree": 0, "too_close_to_tell": 1}}, "RPA against RPA+rSE": {"on_each_member's_sign": {"agree": 3, "disagree": 0}, "on_each_pair's_order": {"agree": 2, "disagree": 0, "too_close_to_tell": 1}, "mean_difference": 0.183, "mean_absolute_difference_as_percent_of_the_mean_size": 13.0, "mean_absolute_difference_in_changes_between_members_as_percent_of_their_mean_size": 12.9}, "r²SCAN+rVV10 against RPA+rSE": {"on_each_member's_sign": {"agree": 3, "disagree": 0}, "on_each_pair's_order": {"agree": 2, "disagree": 0, "too_close_to_tell": 1}, "mean_difference": -0.06, "mean_absolute_difference_as_percent_of_the_mean_size": 4.3, "mean_absolute_difference_in_changes_between_members_as_percent_of_their_mean_size": 12.9}, "rev-vdW-DF2 against RPA+rSE": {"on_each_member's_sign": {"agree": 3, "disagree": 0}, "on_each_pair's_order": {"agree": 2, "disagree": 0, "too_close_to_tell": 1}, "mean_difference": 0.14, "mean_absolute_difference_as_percent_of_the_mean_size": 10.0, "mean_absolute_difference_in_changes_between_members_as_percent_of_their_mean_size": 6.5}, "RPBE-D3 against RPA+rSE": {"on_each_member's_sign": {"agree": 3, "disagree": 0}, "on_each_pair's_order": {"agree": 2, "disagree": 0, "too_close_to_tell": 1}, "mean_difference": 0.3, "mean_absolute_difference_as_percent_of_the_mean_size": 21.3, "mean_absolute_difference_in_changes_between_members_as_percent_of_their_mean_size": 12.9}, "HSE06-D3 against RPA+rSE": {"on_each_member's_sign": {"agree": 3, "disagree": 0}, "on_each_pair's_order": {"agree": 2, "disagree": 0, "too_close_to_tell": 1}, "mean_difference": -0.00333, "mean_absolute_difference_as_percent_of_the_mean_size": 2.1, "mean_absolute_difference_in_changes_between_members_as_percent_of_their_mean_size": 22.6}, "ωB97M-V against RPA+rSE": {"on_each_member's_sign": {"agree": 3, "disagree": 0}, "on_each_pair's_order": {"agree": 2, "disagree": 0, "too_close_to_tell": 1}, "mean_difference": -0.0233, "mean_absolute_difference_as_percent_of_the_mean_size": 1.7, "mean_absolute_difference_in_changes_between_members_as_percent_of_their_mean_size": 12.9}}}]}